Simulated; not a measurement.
{"formula": "InZr5S8", "space_group": "Cm", "property": "plasma frequency and Fermi velocity", "method": {"name": "r²SCAN", "program": "The DFT code and BoltzTraP2 26.3.1", "known_error": "In our tests on 28 metals, its plasma frequencies missed the measured ones by 13% in the median and were mostly too high, most of all in the magnets Fe and FeSn, at 1.7 and 2.6 times the measured."}, "notes": ["BoltzTraP2 interpolated the bands from 4446 irreducible k-points. The sums over the Fermi surface are at 300 K, without spin–orbit coupling. The plasma frequency is Drude's, unscreened. All electrons are taken to have one mean free path λ, which isn't calculated. Correlations that make electrons heavier are left out."], "values": {"plasma_frequency_eV": 1.74, "rms_fermi_velocity_1e5_m_per_s": 2.18, "resistivity_times_mean_free_path_1e-16_ohm_m2": 38.8, "lowest_plasma_frequency_eV": 0.98, "highest_plasma_frequency_eV": 2.51, "resistivity_times_mean_free_path_along_best_axis_1e-16_ohm_m2": 20.3, "resistivity_times_mean_free_path_along_worst_axis_1e-16_ohm_m2": 104}, "structure": {"cell": {"a": 18.735, "b": 3.614, "c": 9.507, "beta": 103.9}, "sites": [["In", "2a", 0, 0, 0], ["Zr", "2a", 0.1343, 0, 0.434], ["Zr", "2a", 0.173, 0, 0.7881], ["Zr", "2a", 0.4666, 0, 0.4432], ["Zr", "2a", 0.7622, 0, 0.0915], ["Zr", "2a", 0.7996, 0, 0.4471], ["S", "2a", 0.0434, 0, 0.6054], ["S", "2a", 0.2253, 0, 0.2669], ["S", "2a", 0.3039, 0, 0.9414], ["S", "2a", 0.3757, 0, 0.6062], ["S", "2a", 0.5553, 0, 0.2698], ["S", "2a", 0.6285, 0, 0.9419], ["S", "2a", 0.7069, 0, 0.612], ["S", "2a", 0.8911, 0, 0.2773]], "relaxed_in": "r²SCAN", "starting_structure": "a guess, made by putting other elements into another crystal's structure, and relaxing or resizing it with learned potentials"}, "ground_state": {"method": "r²SCAN", "program": "dft", "energy_above_hull_meV_per_atom": 55, "magnetic_order": "none"}, "notes_on_the_results": {"notes": ["The plasma frequency is 2.51 eV along b, 1.36 at 2° from [10−1] and 0.98 at 25° from the normal to the ab plane, with a root mean square of 1.74. On their own k-mesh, these sums have 0.54 states per eV and atom at the Fermi level.", "The resistivity times λ is 20.3 × 10⁻¹⁶ Ω m² along b, 54.7 at 5° from [10−1] and 104 at 29° from the normal to the ab plane, with a harmonic mean of 38.8."]}, "run_times": {"this_property": ["r²SCAN single point with band energies, 11 runs (14 atoms, 150 k-points): from 20 s (bands at 74 k-points) to 99 s (bands at 1,352 k-points) on 16 vCPUs (AMD EPYC), summing to 11 min.", "BoltzTraP2, band interpolation and Boltzmann transport, 4 runs (14 atoms, 5 bands): from 2 s (74 irreducible k-points) to 7 s (1,352 irreducible k-points) on 4 vCPUs (Intel Xeon), summing to 14 s.", "BoltzTraP2, band interpolation and Boltzmann transport (14 atoms, 5 bands, 4,446 irreducible k-points): 47 s on 32 vCPUs (AMD EPYC).", "Together these used 3.3 vCPU-hours."]}}